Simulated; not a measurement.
{"material": "I4/mmm Mn₃Ga(001) on P31c Si₃N₄(10-10)", "family": "metals on semiconductors and insulators", "design": {"substrate": "Si3N4 P31c", "film": "Mn3Ga", "fit": 1}, "method": "One abrupt interface between two stoichiometric slabs in vacuum, at 0 K, with the film strained to the substrate. Indices are on the axes of each space group's standard setting. Each crystal was relaxed beforehand in r²SCAN+rVV10 in VASP. The learned potential PET-MAD ranked its faces and endings, and with D3 chose the arrangement, and but for magnetic metals and some other magnets set the film's thinning and inner displacements and each slab's far face, which DFT holds as they are. r²SCAN+rVV10 in our DFT code (PAW, 480 eV, dipole correction) relaxed up to 6 Å on each side of the interface, and the same atoms of each slab alone, for up to three pairs of endings. The values are those of the pair with the highest work of separation less the cost of its two cuts, which is the potential's less what the bare slabs gain in DFT. Band edges are those of the unstrained bulk crystals in HSE06, plus any spin–orbit shift from r²SCAN in VASP, lined up by the atoms' potentials in each slab's middle, and followed to the interface along any field there.", "check_against_measurements": {"summary": "The barriers were compared with published measurements on 249 pairs, whatever face was measured and with a pair's two barriers related by its measured gap, and were 0.45 eV off for electrons and 0.53 for holes (root mean square), with the largest misses on wide gaps. Their differences between two substrates under one metal beat predicting none, though for electrons only narrowly without the gaps of over 5 eV, but those between two metals on one substrate didn't: they were 0.44 eV off against 0.38, though 70% of those measured at 0.2 eV or more had the right sign. The works were compared with those of 62 pairs, mostly from liquid drops on ceramics or glass and then raised by 28% (the median by which the solid metals' calculated surface energies exceed their liquids' measured surface tensions), and were 0.76 J/m² too high on average, most of all on nitrides, SiC and diamond, and their differences were worse than predicting none (1.04 against 0.54 J/m²). The dipole is unchecked. Where two metals' barriers were calculated to differ by 0.65 eV or more, the measured difference was typically a third of that, so a ranking of metals is the calculation's, and may not hold in real contacts. The 25 electron barriers that were calculated at 0.6 eV or less, with 1.5 eV or more for holes, were 0.5 eV too low on average. About a fifth of the library was added after this comparison: most of its magnets, ordered alloys and semimetals, every crystal of over 24 atoms, and those with Pr, Nd or a noble gas. Eleven electron barriers with those metals, seven of them Cr's, were then 0.77 eV off, or 0.43 without Cr on BN, which was 2.2 eV too low. Three more were stopped unfinished.", "properties": {"electron barrier": {"bar": "missed, with an error in a change of substrate of 0.63 eV, against a bar of 0.40 and 1.31 for predicting no change", "least_change_taken_as_resolved": "0.65 eV"}, "hole barrier": {"bar": "missed, with an error in a change of substrate of 0.80 eV, against a bar of 0.40 and 1.71 for predicting no change", "least_change_taken_as_resolved": "0.8 eV"}}, "failed": {"a barrier's change between two metals on one substrate": "an error of 0.44 eV, against a bar of 0.40 and 0.38 for predicting no change", "work of separation": "an error in a change of 1.04 J/m², against a bar of 0.45 and 0.54 for predicting no change"}}, "known_limit": "Against measurements of liquid metals on crystals with a gap, this method's works of separation did worse than predicting no change. They are those of ideal, clean faces, and can be many times the measured ones, above all on diamond, SiC and nitrides.", "warnings": ["r²SCAN often makes a magnetic metal's moments too large, as it may Mn₃Ga's.", "Only those faces of Si₃N₄ that have small cells were tried, so it may have one of lower energy.", "Nothing tests how far the two crystals would react in time, or whether this interface could be grown. Other faces, endings or oxygen contents can give very different values."], "caution": "Some of these results are doubtful; see the notes after them.", "substrate": {"formula": "Si3N4", "space_group": "P31c", "lattice_lengths_A": [7.744, 7.744, 5.614], "face": "(10-10)", "cells_in_the_ending": 1, "outer_planes_before_relaxing": "N₂, Si₂N at 0.5 Å, Si at 1.1 Å, Si at 1.7 Å (the cut goes through a plane of N₄, and leaves it partly filled, with N₂)", "on_the_relaxed_bare_face": "each element's outermost atom lies at a depth of 0.0 Å for N and 0.7 Å for Si", "hse06_gap_eV": 6.14, "r2scan_rvv10_gap_without_spin_orbit_coupling_eV": 5.31, "spin_orbit_coupling_included": false, "bare_ionisation_energy_eV": 8.44, "bare_electron_affinity_eV": 2.29}, "film": {"formula": "Mn3Ga", "space_group": "I4/mmm", "lattice_lengths_A": [3.802, 3.802, 7.279], "face": "(001)", "cells_in_the_ending": 1, "outer_planes_before_relaxing": "Mn₂, MnGa at 1.8 Å", "on_the_relaxed_bare_face": "each element's outermost atom lies at a depth of 0.0 Å for Mn and 1.9 Å for Ga", "note": "The lattice lengths are the unstrained crystal's, and the bare levels the strained film's.", "bare_work_function_eV": 4.28}, "fit": "6 cells of Mn₃Ga(001) on 2 of Si₃N₄(10-10), with [100] along [1-210], in 86.9 Å² and 264 atoms; the film is strained by +1.8% and −1.6% in the plane and −0.1% along its normal", "values": {"electron_barrier_eV": 3.69, "hole_barrier_eV": 2.46, "work_of_separation_J_per_m2": 2.77, "shortest_distance_across_A": 1.91, "interface_dipole_eV": -1.71}, "standard_errors": {}, "definitions": {"electron_barrier_eV": "The substrate's conduction edge less the Fermi level.", "hole_barrier_eV": "The Fermi level less the substrate's valence edge.", "work_of_separation_J_per_m2": "The energy to part the interface into two relaxed slabs, with the film still strained.", "shortest_distance_across_A": "The shortest distance between an atom of the substrate and one of the film.", "interface_dipole_eV": "How far joining raises the film's levels against the substrate's, from where a common vacuum level puts them."}, "search": ["the learned potential PET-MAD, with D3's dispersion, relaxed 32 placings of 4 pairs of endings, and has a work of separation of 3.95 J/m² for this one", "Si₃N₄ ends, before relaxing and in one cell of its face, in N₂, Si₂N at 0.5 Å, Si at 1.1 Å, Si at 1.7 Å (the cut goes through a plane of N₄, and leaves it partly filled, with N₂)", "Mn₃Ga ends, before relaxing and in one cell of its face, in Mn₂, MnGa at 1.8 Å", "the potential has no spin, and was given V in place of Mn", "in the search, magnetic Mn₃Ga kept its bulk's structure throughout"], "other_endings": ["in the same DFT with Si₃N₄ ending in Si, SiN at 0.7 Å, N₄ at 1.2 Å, Si at 1.7 Å (the cut goes through a plane of Si₂, and leaves it partly filled, with Si), which ranks 0.19 J/m² behind: electron barrier 3.83 eV, hole barrier 2.31 eV, dipole −0.08 eV and work of separation 2.35 J/m², with a bare ionisation energy of 6.67 eV for Si₃N₄ and Mn–N nearest across (its joined cell's furthest atom, of Si, moved 1.07 Å; less sure, for states deep in a bare slab's gap and an unsettled relaxation)"], "bonding": "shortest distance across 1.91 Å (Mn–N, the film's atom first); contacts within 1.17 times their covalent radii and 0.7 Å of both atoms' shortest: Mn–N 19.6 per nm² at 1.91–2.39 Å, Mn–Si 12.7 per nm² at 2.44–2.76 Å", "magnetism": ["bulk Mn₃Ga is ferrimagnetic, with 3.7 µB on Mn (opposed) and 2.9 µB on Mn and 2.0 µB for each formula unit, which came lowest from 10 collinear starts in VASP's r²SCAN before it was relaxed, by 82 meV for each magnetic atom; longer and non-collinear orders weren't tried, and the real crystal's may differ", "in our DFT code's spheres, which differ from VASP's, its magnetic atoms nearest the interface have 2.7 to 3.6 µB on Mn, against 4.0 µB on Mn at the bare face; inside the slab they have 2.9 to 3.6 µB on Mn", "with spins started as in the bulk, the joined cell has 53.7 µB, and its parts 60.6"], "moments_of_the_structures_atoms_bohr_magnetons": [0.0, 0.0, 0.0, -0.0, -0.0, -0.0, -0.0, 0.0, -0.0, -0.0, 0.0, 0.0, -0.0, -0.0, -0.0, -0.0, 0.0, 0.0, 0.0, 0.0, 0.0, -0.0, -0.0, -0.0, -0.0, 0.0, 0.0, 0.0, 0.0, 0.0, 0.0, -0.0, -0.0, -0.0, -0.0, -0.0, -0.0, 0.0, -0.0, 0.0, 0.0, 0.0, -0.0, -0.0, -0.0, -0.0, -0.0, -0.0, -0.0, 0.0, -0.0, -0.0, 0.0, -0.0, 0.0, 0.0, -0.0, 0.0, 0.0, -0.0, 0.0, 0.0, -0.0, -0.0, -0.0, -0.0, 0.0, -0.0, -0.0, 0.0, 0.0, -0.0, -0.01, -0.01, 0.01, 0.01, -0.0, -0.03, 0.01, -0.02, -0.01, 0.04, 0.01, 0.03, 0.0, 0.0, 0.0, -0.0, -0.0, -0.0, -0.0, 0.0, -0.0, -0.0, 0.0, 0.0, -0.0, -0.0, -0.0, -0.0, 0.0, 0.0, 0.0, 0.0, 0.0, -0.0, -0.0, -0.0, -0.0, 0.0, 0.0, 0.0, 0.0, 0.0, 0.0, -0.0, -0.0, -0.0, -0.0, -0.0, -0.0, 0.0, -0.0, 0.0, 0.0, -0.0, 0.0, -0.0, 0.0, -0.0, -0.0, -0.0, -0.0, 0.0, 0.0, -0.0, -0.0, 0.0, 0.0, 0.0, -0.0, -0.0, -0.0, 0.0, -0.0, 0.0, -0.0, -0.0, 0.0, 0.0, 0.0, -0.0, 0.0, -0.0, -0.0, 0.0, -0.0, 0.01, 0.01, -0.01, 0.0, -0.01, 0.01, 0.01, -0.03, 0.02, -0.01, 0.01, -3.95, 0.05, 2.62, 3.01, -3.56, -0.08, 2.92, 2.89, -3.59, -0.08, 2.89, 2.74, -3.62, -0.07, 3.39, 2.86, -3.95, 0.05, 2.61, 3.0, -3.57, -0.08, 2.91, 2.9, -3.58, -0.09, 2.77, 2.75, -3.57, -0.06, 3.56, 3.58, -3.95, 0.05, 2.6, 3.02, -3.57, -0.08, 2.89, 2.9, -3.57, -0.09, 2.77, 2.77, -3.59, -0.08, 2.73, 3.6, -3.94, 0.05, 2.62, 3.0, -3.56, -0.08, 2.9, 2.9, -3.54, -0.08, 2.75, 2.67, -3.45, -0.08, 3.11, 3.02, -3.95, 0.05, 2.6, 3.0, -3.56, -0.08, 2.9, 2.89, -3.54, -0.08, 2.82, 2.7, -3.6, -0.08, 3.25, 3.01, -3.95, 0.05, 2.61, 3.02, -3.56, -0.08, 2.89, 2.89, -3.63, -0.08, 2.77, 2.78, -3.53, -0.08, 2.73, 3.24], "structure": {"cell_A": [[0.0, 7.744, 0.0], [-11.227, 0.0, 0.0], [0.0, 0.0, 48.0]], "symbols": "N N N Si Si Si Si N N N N N Si Si Si Si N N N N N Si Si Si Si N N N N N N Si Si Si Si N N N N N Si Si Si Si N N N N N Si Si Si Si N N N N N N Si Si Si Si N N N N N Si Si Si Si N N N N N Si Si Si Si N N N N N N Si Si Si Si N N N N N Si Si Si Si N N N N N Si Si Si Si N N N N N N Si Si Si Si N N N N N Si Si Si Si N N N N N Si Si Si Si N N N N N N Si Si Si Si N N N N N Si Si Si Si N N N N N Si Si Si Si N N N Mn Ga Mn Mn Mn Ga Mn Mn Mn Ga Mn Mn Mn Ga Mn Mn Mn Ga Mn Mn Mn Ga Mn Mn Mn Ga Mn Mn Mn Ga Mn Mn Mn Ga Mn Mn Mn Ga Mn Mn Mn Ga Mn Mn Mn Ga Mn Mn Mn Ga Mn Mn Mn Ga Mn Mn Mn Ga Mn Mn Mn Ga Mn Mn Mn Ga Mn Mn Mn Ga Mn Mn Mn Ga Mn Mn Mn Ga Mn Mn Mn Ga Mn Mn Mn Ga Mn Mn Mn Ga Mn Mn Mn Ga Mn Mn", "substrate_atoms": 168, "positions_from_the_learned_potential_A": [[-2.83, 3.97, 7.41], [-4.77, 6.24, 6.83], [-4.1, 1.29, 7.02], [-10.55, 0.01, 7.52], [-3.77, 5.33, 7.72], [-3.86, 2.57, 8.02], [-1.45, 3.57, 8.68], [-5.48, 2.8, 8.92], [-2.6, 2.41, 9.22], [-0.17, 0.0, 9.07], [-4.07, 5.55, 9.39], [-1.34, 5.07, 9.59], [-0.02, 6.18, 9.84], [-0.03, 1.43, 10.11], [-2.82, 5.23, 10.51], [-2.83, 2.24, 10.87], [-4.17, 1.18, 11.08], [-1.27, 1.65, 11.37], [-3.12, 3.85, 11.48], [-5.43, 6.54, 11.53], [-2.62, 6.52, 11.63], [-4.03, 7.45, 11.99], [-1.17, 6.43, 12.57], [-1.17, 1.63, 13.12], [-2.81, 4.09, 13.14], [-1.28, 4.9, 13.39], [-2.59, 2.45, 13.67], [-3.97, 7.74, 13.69], [-1.16, 7.74, 13.69], [-5.4, 2.45, 13.71], [-4.08, 4.9, 14.0], [-0.0, 4.09, 14.24], [-3.97, 1.63, 14.27], [-3.97, 6.43, 14.82], [-1.17, 7.43, 15.39], [-5.4, 6.5, 15.81], [-2.59, 6.54, 15.83], [-0.32, 3.87, 15.93], [-4.08, 1.69, 16.0], [-1.28, 1.16, 16.31], [-0.0, 2.3, 16.58], [-0.0, 5.22, 16.96], [-2.81, 1.35, 17.13], [-2.81, 6.17, 17.51], [-4.08, 5.03, 17.78], [-1.28, 5.56, 18.09], [-3.12, 7.74, 18.16], [-5.4, 2.66, 18.27], [-2.59, 2.63, 18.29], [-3.97, 3.56, 18.7], [-1.17, 2.56, 19.28], [-1.17, 5.5, 19.82], [-2.81, 0.22, 19.85], [-1.28, 1.03, 20.1], [-2.59, 6.32, 20.38], [-3.97, 3.87, 20.4], [-1.16, 3.87, 20.4], [-5.4, 6.32, 20.42], [-4.08, 1.03, 20.71], [-0.0, 0.22, 20.95], [-3.97, 5.5, 20.98], [-3.97, 2.56, 21.49], [-1.18, 3.55, 22.1], [-5.39, 2.63, 22.48], [-2.59, 2.62, 22.5], [-0.29, 7.74, 22.66], [-4.08, 5.55, 22.71], [-1.3, 4.99, 23.08], [-0.0, 6.15, 23.29], [-11.19, 1.38, 23.64], [-2.86, 5.17, 23.89], [-2.84, 2.21, 24.15], [-4.12, 1.06, 24.54], [-1.26, 1.76, 24.7], [-3.3, 3.75, 24.82], [-5.43, 6.42, 25.01], [-2.61, 6.42, 25.05], [-4.01, 7.32, 25.63], [-1.14, 6.3, 25.98], [-1.1, 1.66, 26.4], [-3.71, 3.45, 26.47], [-1.3, 5.17, 27.34], [-2.64, 2.19, 26.97], [-0.97, 0.03, 26.9], [-8.44, 3.97, 7.41], [-10.38, 6.24, 6.83], [-9.71, 1.29, 7.02], [-4.94, 0.01, 7.52], [-9.39, 5.33, 7.72], [-9.47, 2.57, 8.02], [-7.07, 3.57, 8.68], [-11.09, 2.8, 8.92], [-8.21, 2.41, 9.22], [-5.78, 0.0, 9.07], [-9.68, 5.55, 9.39], [-6.95, 5.07, 9.59], [-5.63, 6.18, 9.84], [-5.65, 1.43, 10.11], [-8.43, 5.23, 10.51], [-8.44, 2.24, 10.87], [-9.78, 1.18, 11.08], [-6.88, 1.65, 11.37], [-8.73, 3.85, 11.48], [-11.05, 6.54, 11.53], [-8.23, 6.52, 11.63], [-9.64, 7.45, 11.99], [-6.78, 6.43, 12.57], [-6.78, 1.63, 13.12], [-8.42, 4.09, 13.14], [-6.89, 4.9, 13.39], [-8.2, 2.45, 13.67], [-9.58, 7.74, 13.69], [-6.78, 7.74, 13.69], [-11.01, 2.45, 13.71], [-9.7, 4.9, 14.0], [-5.61, 4.09, 14.24], [-9.59, 1.63, 14.27], [-9.59, 6.43, 14.82], [-6.78, 7.43, 15.39], [-11.01, 6.5, 15.81], [-8.2, 6.54, 15.83], [-5.93, 3.87, 15.93], [-9.7, 1.69, 16.0], [-6.89, 1.16, 16.31], [-5.61, 2.3, 16.58], [-5.61, 5.22, 16.96], [-8.42, 1.35, 17.13], [-8.42, 6.17, 17.51], [-9.7, 5.03, 17.78], [-6.89, 5.56, 18.09], [-8.74, 7.74, 18.16], [-11.01, 2.66, 18.27], [-8.2, 2.63, 18.29], [-9.59, 3.56, 18.7], [-6.78, 2.56, 19.28], [-6.78, 5.5, 19.82], [-8.42, 0.22, 19.85], [-6.89, 1.03, 20.1], [-8.2, 6.32, 20.38], [-9.58, 3.87, 20.4], [-6.78, 3.87, 20.4], [-11.01, 6.32, 20.42], [-9.7, 1.03, 20.71], [-5.61, 0.22, 20.95], [-9.59, 5.5, 20.98], [-9.58, 2.57, 21.51], [-6.79, 3.57, 22.1], [-11.01, 2.64, 22.48], [-8.23, 2.71, 22.58], [-5.94, 7.74, 22.64], [-9.72, 5.54, 22.69], [-6.9, 5.05, 22.99], [-5.6, 6.16, 23.29], [-5.61, 1.36, 23.63], [-8.41, 5.37, 23.79], [-8.44, 2.46, 24.29], [-9.74, 1.31, 24.61], [-6.82, 1.96, 24.74], [-8.75, 4.06, 24.93], [-10.96, 6.45, 24.99], [-8.21, 6.84, 24.7], [-9.61, 7.54, 25.53], [-6.9, 6.81, 25.84], [-6.12, 2.05, 26.31], [-8.98, 4.62, 26.56], [-7.73, 5.78, 26.95], [-7.09, 2.89, 27.51], [-6.34, 0.35, 26.85], [-3.31, 6.9, 41.17], [-1.44, 1.09, 41.17], [-1.44, 6.9, 39.35], [-3.31, 1.09, 39.35], [-1.44, 1.09, 37.53], [-3.31, 6.9, 37.53], [-3.31, 1.09, 35.72], [-1.44, 6.9, 35.72], [-3.31, 6.9, 33.9], [-1.44, 1.09, 33.9], [-1.44, 6.9, 32.08], [-3.31, 1.09, 32.08], [-1.44, 1.09, 30.26], [-3.31, 6.9, 30.26], [-3.31, 1.09, 28.45], [-1.44, 6.9, 28.45], [-10.8, 6.9, 41.17], [-8.92, 1.09, 41.17], [-8.92, 6.9, 39.35], [-10.8, 1.09, 39.35], [-8.92, 1.09, 37.53], [-10.8, 6.9, 37.53], [-10.8, 1.09, 35.72], [-8.92, 6.9, 35.72], [-10.8, 6.9, 33.9], [-8.92, 1.09, 33.9], [-8.92, 6.9, 32.08], [-10.8, 1.09, 32.08], [-8.92, 1.09, 30.26], [-10.8, 6.9, 30.26], [-10.8, 1.09, 28.45], [-8.92, 6.9, 28.45], [-7.05, 6.9, 41.17], [-5.18, 1.09, 41.17], [-5.18, 6.9, 39.35], [-7.05, 1.09, 39.35], [-5.18, 1.09, 37.53], [-7.05, 6.9, 37.53], [-7.05, 1.09, 35.72], [-5.18, 6.9, 35.72], [-7.05, 6.9, 33.9], [-5.18, 1.09, 33.9], [-5.18, 6.9, 32.08], [-7.05, 1.09, 32.08], [-5.18, 1.09, 30.26], [-7.05, 6.9, 30.26], [-7.05, 1.09, 28.45], [-5.18, 6.9, 28.45], [-3.31, 3.02, 41.17], [-1.44, 4.96, 41.17], [-1.44, 3.02, 39.35], [-3.31, 4.96, 39.35], [-1.44, 4.96, 37.53], [-3.31, 3.02, 37.53], [-3.31, 4.96, 35.72], [-1.44, 3.02, 35.72], [-3.31, 3.02, 33.9], [-1.44, 4.96, 33.9], [-1.44, 3.02, 32.08], [-3.31, 4.96, 32.08], [-1.44, 4.96, 30.26], [-3.31, 3.02, 30.26], [-3.31, 4.96, 28.45], [-1.44, 3.02, 28.45], [-10.8, 3.02, 41.17], [-8.92, 4.96, 41.17], [-8.92, 3.02, 39.35], [-10.8, 4.96, 39.35], [-8.92, 4.96, 37.53], [-10.8, 3.02, 37.53], [-10.8, 4.96, 35.72], [-8.92, 3.02, 35.72], [-10.8, 3.02, 33.9], [-8.92, 4.96, 33.9], [-8.92, 3.02, 32.08], [-10.8, 4.96, 32.08], [-8.92, 4.96, 30.26], [-10.8, 3.02, 30.26], [-10.8, 4.96, 28.45], [-8.92, 3.02, 28.45], [-7.05, 3.02, 41.17], [-5.18, 4.96, 41.17], [-5.18, 3.02, 39.35], [-7.05, 4.96, 39.35], [-5.18, 4.96, 37.53], [-7.05, 3.02, 37.53], [-7.05, 4.96, 35.72], [-5.18, 3.02, 35.72], [-7.05, 3.02, 33.9], [-5.18, 4.96, 33.9], [-5.18, 3.02, 32.08], [-7.05, 4.96, 32.08], [-5.18, 4.96, 30.26], [-7.05, 3.02, 30.26], [-7.05, 4.96, 28.45], [-5.18, 3.02, 28.45]], "relaxed_positions_A": [[-2.83, 3.97, 7.41], [-4.77, 6.24, 6.83], [-4.1, 1.29, 7.02], [-10.55, 0.01, 7.52], [-3.77, 5.33, 7.72], [-3.86, 2.57, 8.02], [-1.45, 3.57, 8.68], [-5.48, 2.8, 8.92], [-2.6, 2.41, 9.22], [-0.17, 0.0, 9.07], [-4.07, 5.55, 9.39], [-1.34, 5.07, 9.59], [-0.02, 6.18, 9.84], [-0.03, 1.43, 10.11], [-2.82, 5.23, 10.51], [-2.83, 2.24, 10.87], [-4.17, 1.18, 11.08], [-1.27, 1.65, 11.37], [-3.12, 3.85, 11.48], [-5.43, 6.54, 11.53], [-2.62, 6.52, 11.63], [-4.03, 7.45, 11.99], [-1.17, 6.43, 12.57], [-1.17, 1.63, 13.12], [-2.81, 4.09, 13.14], [-1.28, 4.9, 13.39], [-2.59, 2.45, 13.67], [-3.97, 7.74, 13.69], [-1.16, 7.74, 13.69], [-5.4, 2.45, 13.71], [-4.08, 4.9, 14.0], [-0.0, 4.09, 14.24], [-3.97, 1.63, 14.27], [-3.97, 6.43, 14.82], [-1.17, 7.43, 15.39], [-5.4, 6.5, 15.81], [-2.59, 6.54, 15.83], [-0.32, 3.87, 15.93], [-4.08, 1.69, 16.0], [-1.28, 1.16, 16.31], [-0.0, 2.3, 16.58], [-0.0, 5.22, 16.96], [-2.81, 1.35, 17.13], [-2.81, 6.17, 17.51], [-4.08, 5.03, 17.78], [-1.28, 5.56, 18.09], [-3.12, 7.74, 18.16], [-5.4, 2.66, 18.27], [-2.59, 2.63, 18.29], [-3.97, 3.56, 18.7], [-1.17, 2.56, 19.28], [-1.17, 5.5, 19.82], [-2.81, 0.22, 19.85], [-1.28, 1.03, 20.1], [-2.59, 6.32, 20.38], [-3.97, 3.87, 20.4], [-1.16, 3.87, 20.4], [-5.4, 6.32, 20.42], [-4.08, 1.03, 20.71], [-0.0, 0.22, 20.95], [-3.97, 5.5, 20.98], [-3.98, 2.56, 21.49], [-1.17, 3.55, 22.1], [-5.39, 2.62, 22.48], [-2.58, 2.62, 22.48], [-0.28, 7.74, 22.65], [-4.08, 5.55, 22.72], [-1.3, 4.98, 23.09], [-0.01, 6.16, 23.33], [-11.19, 1.37, 23.65], [-2.86, 5.15, 23.89], [-2.83, 2.22, 24.14], [-4.09, 1.06, 24.5], [-1.27, 1.73, 24.7], [-3.33, 3.74, 24.81], [-5.42, 6.44, 24.99], [-2.61, 6.39, 25.07], [-3.99, 7.34, 25.55], [-1.17, 6.32, 26.07], [-1.2, 1.63, 26.4], [-3.89, 3.4, 26.41], [-1.24, 5.12, 27.33], [-2.69, 2.26, 26.99], [-1.17, 0.02, 27.03], [-8.44, 3.97, 7.41], [-10.38, 6.24, 6.83], [-9.71, 1.29, 7.02], [-4.94, 0.01, 7.52], [-9.39, 5.33, 7.72], [-9.47, 2.57, 8.02], [-7.07, 3.57, 8.68], [-11.09, 2.8, 8.92], [-8.21, 2.41, 9.22], [-5.78, 0.0, 9.07], [-9.68, 5.55, 9.39], [-6.95, 5.07, 9.59], [-5.63, 6.18, 9.84], [-5.65, 1.43, 10.11], [-8.43, 5.23, 10.51], [-8.44, 2.24, 10.87], [-9.78, 1.18, 11.08], [-6.88, 1.65, 11.37], [-8.73, 3.85, 11.48], [-11.05, 6.54, 11.53], [-8.23, 6.52, 11.63], [-9.64, 7.45, 11.99], [-6.78, 6.43, 12.57], [-6.78, 1.63, 13.12], [-8.42, 4.09, 13.14], [-6.89, 4.9, 13.39], [-8.2, 2.45, 13.67], [-9.58, 7.74, 13.69], [-6.78, 7.74, 13.69], [-11.01, 2.45, 13.71], [-9.7, 4.9, 14.0], [-5.61, 4.09, 14.24], [-9.59, 1.63, 14.27], [-9.59, 6.43, 14.82], [-6.78, 7.43, 15.39], [-11.01, 6.5, 15.81], [-8.2, 6.54, 15.83], [-5.93, 3.87, 15.93], [-9.7, 1.69, 16.0], [-6.89, 1.16, 16.31], [-5.61, 2.3, 16.58], [-5.61, 5.22, 16.96], [-8.42, 1.35, 17.13], [-8.42, 6.17, 17.51], [-9.7, 5.03, 17.78], [-6.89, 5.56, 18.09], [-8.74, 7.74, 18.16], [-11.01, 2.66, 18.27], [-8.2, 2.63, 18.29], [-9.59, 3.56, 18.7], [-6.78, 2.56, 19.28], [-6.78, 5.5, 19.82], [-8.42, 0.22, 19.85], [-6.89, 1.03, 20.1], [-8.2, 6.32, 20.38], [-9.58, 3.87, 20.4], [-6.78, 3.87, 20.4], [-11.01, 6.32, 20.42], [-9.7, 1.03, 20.71], [-5.61, 0.22, 20.95], [-9.59, 5.5, 20.98], [-9.58, 2.56, 21.52], [-6.79, 3.57, 22.11], [-11.0, 2.63, 22.49], [-8.23, 2.7, 22.58], [-5.94, 7.74, 22.64], [-9.72, 5.54, 22.71], [-6.9, 5.05, 23.0], [-5.61, 6.16, 23.29], [-5.61, 1.35, 23.63], [-8.41, 5.34, 23.82], [-8.43, 2.43, 24.3], [-9.72, 1.29, 24.59], [-6.82, 1.91, 24.76], [-8.72, 4.02, 24.96], [-11.02, 6.5, 25.02], [-8.21, 6.76, 24.79], [-9.63, 7.51, 25.54], [-6.86, 6.75, 25.88], [-6.12, 2.0, 26.35], [-8.81, 4.54, 26.63], [-7.44, 5.6, 27.01], [-6.97, 2.83, 27.61], [-6.37, 0.33, 26.9], [-3.19, 6.81, 41.16], [-1.32, 1.0, 41.16], [-1.32, 6.81, 39.35], [-3.19, 1.0, 39.35], [-1.32, 1.0, 37.53], [-3.19, 6.81, 37.53], [-3.19, 1.0, 35.71], [-1.32, 6.81, 35.71], [-3.19, 6.81, 33.89], [-1.32, 1.0, 33.89], [-1.31, 6.83, 32.09], [-3.18, 1.01, 32.09], [-1.35, 1.01, 30.24], [-3.22, 6.8, 30.29], [-3.16, 0.73, 28.16], [-1.26, 6.7, 28.7], [-10.68, 6.81, 41.16], [-8.81, 1.0, 41.16], [-8.81, 6.81, 39.35], [-10.68, 1.0, 39.35], [-8.81, 1.0, 37.53], [-10.68, 6.81, 37.53], [-10.68, 1.0, 35.71], [-8.81, 6.81, 35.71], [-10.68, 6.81, 33.89], [-8.81, 1.0, 33.89], [-8.81, 6.8, 32.09], [-10.69, 1.0, 32.06], [-8.87, 0.97, 30.22], [-10.61, 6.78, 30.28], [-10.78, 0.97, 28.16], [-8.81, 6.83, 28.09], [-6.94, 6.81, 41.16], [-5.07, 1.0, 41.16], [-5.07, 6.81, 39.35], [-6.94, 1.0, 39.35], [-5.07, 1.0, 37.53], [-6.94, 6.81, 37.53], [-6.94, 1.0, 35.71], [-5.07, 6.81, 35.71], [-6.94, 6.81, 33.89], [-5.07, 1.0, 33.89], [-5.07, 6.81, 32.09], [-6.94, 0.97, 32.1], [-5.01, 0.98, 30.24], [-6.96, 6.79, 30.26], [-6.93, 1.08, 28.66], [-5.18, 6.83, 28.18], [-3.19, 2.93, 41.16], [-1.32, 4.87, 41.16], [-1.32, 2.93, 39.35], [-3.19, 4.87, 39.35], [-1.32, 4.87, 37.53], [-3.19, 2.93, 37.53], [-3.19, 4.87, 35.71], [-1.32, 2.93, 35.71], [-3.19, 2.93, 33.89], [-1.32, 4.87, 33.89], [-1.32, 2.92, 32.11], [-3.21, 4.88, 32.1], [-1.3, 4.87, 30.41], [-3.16, 2.97, 30.3], [-3.18, 5.01, 28.3], [-1.45, 3.15, 28.32], [-10.68, 2.93, 41.16], [-8.81, 4.87, 41.16], [-8.81, 2.93, 39.35], [-10.68, 4.87, 39.35], [-8.81, 4.87, 37.53], [-10.68, 2.93, 37.53], [-10.68, 4.87, 35.71], [-8.81, 2.93, 35.71], [-10.68, 2.93, 33.89], [-8.81, 4.87, 33.89], [-8.85, 2.92, 32.1], [-10.66, 4.86, 32.09], [-8.83, 4.85, 30.23], [-10.73, 2.92, 30.21], [-10.64, 4.79, 28.22], [-8.78, 2.87, 28.47], [-6.94, 2.93, 41.16], [-5.07, 4.87, 41.16], [-5.07, 2.93, 39.35], [-6.94, 4.87, 39.35], [-5.07, 4.87, 37.53], [-6.94, 2.93, 37.53], [-6.94, 4.87, 35.71], [-5.07, 2.93, 35.71], [-6.94, 2.93, 33.89], [-5.07, 4.87, 33.89], [-5.03, 2.94, 32.11], [-6.94, 4.9, 32.11], [-5.04, 4.9, 30.25], [-6.94, 2.93, 30.49], [-6.91, 4.69, 28.61], [-5.03, 2.98, 28.54]], "largest_force_eV_per_A": 0.14}, "notes_on_the_results": {"warnings": ["Si₃N₄'s bare levels, and so the dipole, are those of its partly filled plane, and may be far from a real surface's. So may the line-up, where the crystals hardly bond.", "The joined cell has rearranged, moving an atom of N in Si₃N₄ by 1.4 Å, and another search could end elsewhere.", "The crystals have begun to react or mix, and the values include that. These atoms have lost at least half of their shortest bonds to their own crystal, and are bonded to the other: 2 N of Si₃N₄ (from Si to Mn).", "Alone, the slab of Si₃N₄ has rearranged, moving an atom of N by 1.2 Å. Its bare levels are that slab's, and the work is measured against it."]}, "run_times": ["structure search with the learned potential PET-MAD and D3 (264 atoms): 1,289 s on 16 vCPUs (AMD EPYC).", "r²SCAN+rVV10 potentials and edges of a bulk crystal in our DFT code (28 atoms): 8 s on 16 vCPUs (AMD EPYC).", "HSE06 band edges of a bulk crystal in our DFT code (28 atoms): 12 s on 16 vCPUs (AMD EPYC).", "r²SCAN+rVV10 relaxation of a slab in our DFT code, 7 runs (96 to 264 atoms): 76 to 4,204 s each on 16 vCPUs (AMD EPYC, Intel Xeon).", "r²SCAN+rVV10 single point of a slab in our DFT code, 2 runs (264 atoms): 428 to 554 s each on 60 vCPUs (AMD EPYC).", "r²SCAN+rVV10 single point of a slab in our DFT code, 3 runs (96 to 168 atoms): 50 to 118 s each on 16 vCPUs (AMD EPYC, Intel Xeon).", "r²SCAN+rVV10 relaxation of a slab in our DFT code (264 atoms): 10,032 s on 16 vCPUs (AMD EPYC)."]}